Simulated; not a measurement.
{"formula": "Sb2O2Se", "space_group": "I4/mmm", "property": "band gap", "method": {"name": "HSE06, without phonons or spin–orbit coupling, but for the values that name the coupling", "program": "dft", "known_error": "In our tests on 27 semiconductors to which it gave under 1 eV, HSE06 missed the measured gap by 0.2 eV on average."}, "notes": ["HSE06's band edges were sought on its k-mesh, at points where the ground state's bands lie at or near their edges, and where its own levels pointed to a narrower gap. So a place that symmetry doesn't fix is usually taken from those bands, and is only rough.", "The change that spin–orbit coupling makes to the gap is from HSE06 made self-consistent with it.", "In our tests on 16 gaps under 4 eV, HSE06 with the coupling was 0.2 eV narrower than measured on average, and it can be 1 eV narrower in an ionic crystal.", "Coordinates of k are in the reciprocal axes of the conventional cell."], "structure": {"cell": {"a": 3.783, "c": 11.847}, "sites": [["Sb", "4e", 0, 0, 0.3529], ["O", "4d", 0, 0.5, 0.25], ["Se", "2a", 0, 0, 0]], "relaxed_in": "r²SCAN", "starting_structure": "a guess, made by putting other elements into another crystal's structure, and relaxing or resizing it with learned potentials"}, "values": {"band_gap_eV": 0.59, "gap_type": "indirect", "valence_top_at": "zone-boundary point k = (0.5, 0, 0.5)", "conduction_bottom_at": "Γ", "least_direct_gap_eV": 1.55, "least_direct_gap_at": "near k = (0.24, 0.24, 0.02)", "band_gap_with_spin_orbit_eV": 0.53, "least_direct_gap_with_spin_orbit_eV": 1.5}, "ground_state": {"method": "r²SCAN", "program": "dft", "energy_above_hull_meV_per_atom": 160, "band_gap_eV": 0.29, "band_gap_with_spin_orbit_eV": 0.24, "magnetic_order": "none"}, "run_times": {"this_property": ["HSE06 single point with band energies, 2 runs (5 atoms): 9 s (75 k-points, bands at 2 k-points) and 13 s (243 k-points, bands at 4 k-points) on 16 vCPUs (AMD EPYC).", "HSE06+SOC single point with band energies (5 atoms, 75 k-points, bands at 2 k-points): 32 s on 16 vCPUs (AMD EPYC).", "Together these used 14 vCPU-minutes."]}}